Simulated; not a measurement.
{"subject": "Diffusion of N along the coincidence interface of Mo(001) with TiN(001)", "series": ["Solutes and the host's own atoms diffusing along the coincidence interface of Mo(001) with TiN(001), in which the moving element changes", "Diffusion of N along interfaces of Mo (bcc), in which the liner or cap changes"], "method": "Plane-wave PAW r²SCAN, at a cutoff of 510 eV, with no spin–orbit coupling, zero-point energy, tunnelling or entropy. The periodic cell has 146 sites and one defect, 8.9 Å from its images. Its size is fixed, as are the atoms at its second interface, 15.0 Å away through the Mo and 8.6 Å on the other side. The perfect crystal's cell has 128 sites, and meshes that are about as dense. A learned potential proposed the defect's forms and the hops between them, some of several atoms at once, from 4.5 Å into the Mo, where heights are negative, to 1.0 Å beyond the interface. The guest wasn't tried on the sites of the TiN or inside that, where it may lie lower. An optimiser of ours then relaxed on r²SCAN's forces the forms that might be lowest, and the forms and saddles of the lowest routes, aiming at 0.03 eV/Å, on 5 k-points and with a Gaussian smearing of 0.25 eV. Those runs had no spin. For some lesser hop it found only a path that stays under the route's top, and no saddle. Hops in which atoms pass from site to site in a ring round the cell were left out. Each relaxed hop was traced from end to end, in steps that move no atom by more than about 1 Å, so a short one may have no points but its ends and its top. No frequencies were calculated. Each energy is a single point on 33 k-points, with a search for lower electronic states, extrapolated from a smearing of 0.15 eV. There the program solves a few k-points and interpolates to the rest, and the search's trials take a coarser mesh. The other methods are such single points on r²SCAN's deciding structures, on 33 k-points, scaled to their own volume of Mo: PBEsol (480 eV, lengths × 0.9932) and RPBE (480 eV, lengths × 1.008). Lengths, charges and moments are r²SCAN's. A route is a chain of hops that carries N on without end, at least partly along the named direction, and its migration barrier is its highest point over that defect's lowest form. Each activation energy counts from the lowest state in its own cell, so where the interface binds the mover it can have a higher one than the crystal and still carry more. An activation energy adds the cost of forming that defect from the lowest state of N in the same cell, with the host's atoms taken from or given to the perfect crystal. N was made to travel only as an interstitial.", "known_errors": "In random cases without a gap, a second search, twice as hard and on another potential, changed the easiest direction's value by 0.03 eV on average (2% of the mean value), and by over 0.1 eV in 4 of 32, and the other direction's by 0.02 eV on average (1% of the mean value), and by over 0.1 eV in 3 of 32. In tests, mostly of metals' grain boundaries, a new search in a cell of about twice the area changed the easiest direction's value by 0.15 eV on average (8% of the mean value), and by over 0.1 eV in 7 of 12, and the other direction's by 0.13 eV on average (6% of the mean value), and by over 0.1 eV in 3 of 11. One ordered boundary or interface at 0 K isn't a real one, which is more disordered and has many routes.", "lab_check": "This sort missed its lab check, of activation energies along wires' interfaces. Differences between liners or caps were off by 0.39 eV, or 128% of their measured size. Real liners and caps are often amorphous, and ours are crystals.", "clean_interface": {"method": "r²SCAN", "surface_cells_of_wire_and_partner": [8, 9], "angle_between_their_shortest_lattice_vectors_deg": 45.0, "wire_strain_percent": 0, "partner_principal_strains_percent": [-0.7, -0.7], "wire_thickness_A": 15.0, "partner_thickness_A": 8.7, "wire_atoms_in_a_full_layer": 8, "wire_atoms_added_at_the_interface": 2, "wires_outer_layers": [{"atoms": 10, "spacing_from_the_partners_first_layer_A": 2.23}], "pairs_across_the_interface": {"Mo-N": {"shortest_A": 2.03, "within_2.7_A": {"pairs_per_nm2": 11.3, "mean_A": 2.19}}, "Mo-Ti": {"shortest_A": 2.56, "within_3.77_A": {"pairs_per_nm2": 46.6, "mean_A": 3.04}}}, "work_of_separation_J_m2": 2.38, "parted_face": "The faces keep the interface's own arrangement or number of atoms, so they aren't both perfect.", "work_of_adhesion_against_a_perfect_face_J_m2": 2.26, "work_of_parting_one_layer_within_the_wire_J_m2": 4.89, "found_by": "learned potentials' searches over translations and the number of the wire's atoms, with the lowest forms relaxed in r²SCAN. The orientation and termination were chosen, and the interface was kept sharp."}, "in_the_perfect_crystal": [{"defect": "N on a site", "searched": {"PET-MAD": {"starts": 5, "forms": 1}, "r²SCAN": {"forms": 1}}, "forms": [{"form": "A", "N": {"neighbours_A": {"Mo": [2.03, 2.12, 2.12, 2.12, 2.12]}, "next_atom_beyond_those_A": 3.45, "Voronoi_volume_A3": 12.8, "from_the_nearest_Mo_site_A": 1.37, "Bader_charge_e": -1.41}, "over_the_lowest_form_eV": {"r²SCAN": 0.0}}], "lowest_form_over_the_lowest_state_of_N_here_eV": {"r²SCAN": 1.05, "PBEsol": 0.96, "RPBE": 0.87}}, {"defect": "N as an interstitial", "searched": {"PET-MAD": {"starts": 18, "forms": 1, "paths": 10}, "r²SCAN": {"forms": 1, "paths": 1}}, "forms": [{"form": "A", "N": {"neighbours_A": {"Mo": [1.93, 1.93, 2.19, 2.19, 2.19, 2.19]}, "next_atom_beyond_those_A": 3.54, "Voronoi_volume_A3": 9.2, "Bader_charge_e": -1.54}, "over_the_lowest_form_eV": {"r²SCAN": 0.0}}], "lowest_form_over_the_lowest_state_of_N_here_eV": {"r²SCAN": 0.0, "PBEsol": 0.0, "RPBE": 0.0}, "main_hops": [{"hop": 1, "between_forms": ["A", "A"], "atoms_that_move_A": [["N", 1.57]], "N_at_the_top": {"neighbours_A": {"Mo": [1.95, 1.95, 1.95, 1.95]}, "next_atom_beyond_those_A": 2.87, "Voronoi_volume_A3": 10.0, "Bader_charge_e": -1.44}, "top_over_its_two_ends_eV": {"r²SCAN": [0.79, 0.79]}, "top_over_the_lowest_form_eV": {"r²SCAN": 0.79}}], "lowest_route_in_any_direction": {"hops_in_a_repeat": 2, "repeat_A": 3.15, "highest_hop": 1, "migration_barrier_eV": {"r²SCAN": 0.79, "PBEsol": 0.79, "RPBE": 0.68}}}], "at_the_interface": [{"defect": "N on a site", "searched": {"PET-MAD": {"starts": 29, "forms": 14}, "r²SCAN": {"forms": 1}}, "forms": [{"form": "A", "N": {"height_A": -1.04, "neighbours_A": {"Ti": [2.09], "Mo": [2.11, 2.13, 2.15, 2.15, 2.22]}, "next_atom_beyond_those_A": 2.85, "Voronoi_volume_A3": 9.9, "from_the_nearest_Mo_site_A": 1.92, "Bader_charge_e": -1.59}, "host_atoms_well_off_their_sites": 1, "over_the_lowest_form_eV": {"r²SCAN": 0.0}}], "lowest_form_over_the_lowest_state_of_N_here_eV": {"r²SCAN": 0.0, "PBEsol": 0.19, "RPBE": 0.0}}, {"defect": "N as an interstitial", "searched": {"PET-MAD": {"starts": 167, "forms": 93, "paths": 756}, "r²SCAN": {"forms": 19, "paths": 6, "further_tops_looked_at": 16}}, "forms": [{"form": "A", "N": {"height_A": -0.97, "neighbours_A": {"Mo": [2.09, 2.11, 2.11, 2.16, 2.17], "Ti": [2.09]}, "next_atom_beyond_those_A": 2.9, "Voronoi_volume_A3": 9.8, "Bader_charge_e": -1.54}, "over_the_lowest_form_eV": {"r²SCAN": 0.0}}, {"form": "B", "N": {"height_A": -0.97, "neighbours_A": {"Mo": [2.09, 2.11, 2.11, 2.16, 2.17], "Ti": [2.09]}, "next_atom_beyond_those_A": 2.9, "Voronoi_volume_A3": 9.8, "Bader_charge_e": -1.54}, "over_the_lowest_form_eV": {"r²SCAN": 0.0}}, {"form": "C", "N": {"height_A": -1.36, "neighbours_A": {"Mo": [2.0, 2.07, 2.24, 2.24, 2.36, 2.36], "Ti": [2.45]}, "next_atom_beyond_those_A": 3.02, "Voronoi_volume_A3": 10.3, "Bader_charge_e": -1.5}, "over_the_lowest_form_eV": {"r²SCAN": 0.0}}, {"form": "D", "N": {"height_A": -0.97, "neighbours_A": {"Mo": [2.08, 2.11, 2.11, 2.17, 2.17], "Ti": [2.1]}, "next_atom_beyond_those_A": 2.9, "Voronoi_volume_A3": 9.8, "Bader_charge_e": -1.54}, "over_the_lowest_form_eV": {"r²SCAN": 0.02}}, {"form": "E", "N": {"height_A": -2.59, "neighbours_A": {"Mo": [2.11, 2.11, 2.13, 2.23, 2.23, 2.35, 2.37]}, "next_atom_beyond_those_A": 3.53, "Voronoi_volume_A3": 9.9, "Bader_charge_e": -1.52}, "over_the_lowest_form_eV": {"r²SCAN": 0.12}}, {"form": "F", "N": {"height_A": -2.46, "neighbours_A": {"Mo": [2.05, 2.06, 2.08, 2.23, 2.24, 2.25]}, "next_atom_beyond_those_A": 2.87, "Voronoi_volume_A3": 10.3, "Bader_charge_e": -1.48}, "over_the_lowest_form_eV": {"r²SCAN": 0.6}}, {"form": "G", "N": {"height_A": -2.47, "neighbours_A": {"Mo": [2.05, 2.06, 2.08, 2.23, 2.24, 2.25]}, "next_atom_beyond_those_A": 2.87, "Voronoi_volume_A3": 10.3, "Bader_charge_e": -1.48}, "over_the_lowest_form_eV": {"r²SCAN": 0.61}}, {"form": "H", "N": {"height_A": -1.54, "neighbours_A": {"Mo": [2.01, 2.07, 2.08, 2.14, 2.23]}, "next_atom_beyond_those_A": 2.76, "Voronoi_volume_A3": 10.8, "Bader_charge_e": -1.46}, "over_the_lowest_form_eV": {"r²SCAN": 0.93}}, {"form": "I", "N": {"height_A": -1.46, "neighbours_A": {"Mo": [2.01, 2.1, 2.1, 2.11, 2.26]}, "next_atom_beyond_those_A": 2.69, "Voronoi_volume_A3": 11.0, "Bader_charge_e": -1.47}, "atoms_between_sites": ["Mo", "N"], "over_the_lowest_form_eV": {"r²SCAN": 0.97}}], "lowest_form_over_the_lowest_state_of_N_here_eV": {"r²SCAN": 0.1, "PBEsol": 0.0, "RPBE": 0.14}, "main_hops": [{"hop": 1, "between_forms": ["I", "B"], "atoms_that_move_A": [["N", 0.95]], "N_at_the_top": {"height_A": -1.23, "neighbours_A": {"Mo": [2.0, 2.06, 2.12, 2.16], "Ti": [2.36]}, "next_atom_beyond_those_A": 2.67, "Voronoi_volume_A3": 11.0, "Bader_charge_e": -1.47}, "top_over_its_two_ends_eV": {"r²SCAN": [0.07, 1.04]}, "top_over_the_lowest_form_eV": {"r²SCAN": 1.04}}, {"hop": 2, "between_forms": ["B", "E"], "atoms_that_move_A": [["N", 2.26]], "N_at_the_top": {"height_A": -2.15, "neighbours_A": {"Mo": [1.97, 1.98, 2.07, 2.18]}, "next_atom_beyond_those_A": 2.5, "Voronoi_volume_A3": 10.9, "Bader_charge_e": -1.44}, "top_over_its_two_ends_eV": {"r²SCAN": [1.25, 1.14]}, "top_over_the_lowest_form_eV": {"r²SCAN": 1.25}}, {"hop": 3, "between_forms": ["H", "F"], "atoms_that_move_A": [["N", 1.69]], "N_at_the_top": {"height_A": -2.01, "neighbours_A": {"Mo": [1.91, 1.93, 1.95, 2.04]}, "next_atom_beyond_those_A": 3.02, "Voronoi_volume_A3": 11.6, "Bader_charge_e": -1.39}, "top_over_its_two_ends_eV": {"r²SCAN": [0.34, 0.67]}, "top_over_the_lowest_form_eV": {"r²SCAN": 1.28}}, {"hop": 4, "between_forms": ["G", "I"], "atoms_that_move_A": [["N", 1.75], ["Mo", 0.86]], "N_at_the_top": {"height_A": -2.03, "neighbours_A": {"Mo": [1.91, 1.94, 1.95, 2.04]}, "next_atom_beyond_those_A": 2.99, "Voronoi_volume_A3": 11.6, "Bader_charge_e": -1.39}, "top_over_its_two_ends_eV": {"r²SCAN": [0.67, 0.31]}, "top_over_the_lowest_form_eV": {"r²SCAN": 1.28}}], "lowest_route_along_[010]": {"hops_in_a_repeat": 12, "repeat_A": {"[010]": 6.3, "[-100]": 6.3}, "highest_hop": 4, "migration_barrier_eV": {"r²SCAN": 1.28, "PBEsol": 1.32, "RPBE": 1.07}}, "lowest_route_along_[-100]": {"hops_in_a_repeat": 12, "repeat_A": {"[010]": 6.3, "[-100]": 6.3}, "highest_hop": 4, "migration_barrier_eV": {"r²SCAN": 1.28, "PBEsol": 1.32, "RPBE": 1.07}}}], "result": {"in the perfect crystal": {"carried_in_r²SCAN_by": "N as an interstitial", "activation_energy_eV": {"r²SCAN": 0.79, "PBEsol": 0.79, "RPBE": 0.68}}, "along [010]": {"carried_in_r²SCAN_by": "N as an interstitial", "activation_energy_eV": {"r²SCAN": 1.38, "PBEsol": 1.32, "RPBE": 1.21}}, "along [-100]": {"carried_in_r²SCAN_by": "N as an interstitial", "activation_energy_eV": {"r²SCAN": 1.38, "PBEsol": 1.32, "RPBE": 1.21}}, "segregation_energy_eV_negative_if_bound": {"r²SCAN": -1.99, "PBEsol": -1.86, "RPBE": -1.81}, "easiest_top_over_the_lowest_state_in_the_perfect_crystal_eV": {"r²SCAN": -0.61, "PBEsol": -0.55, "RPBE": -0.6}, "easiest_direction_less_the_perfect_crystal_eV": {"r²SCAN": 0.59, "PBEsol": 0.52, "RPBE": 0.52}, "agreement": "The methods agree on the sign. In r²SCAN, PBEsol and RPBE the activation energy is higher along the interface. They span 0.07 eV, or 12% of the largest.", "with_the_segregation_energy_counted": {"about": "That difference plus the segregation energy is the change in the activation energy of the flux of N, while it's dilute and in equilibrium with the perfect crystal. A strongly bound one soon fills its sites, and then gains less.", "easiest_direction_less_the_perfect_crystal_eV": {"r²SCAN": -1.4, "PBEsol": -1.34, "RPBE": -1.28}, "agreement": "The methods agree on the sign. In r²SCAN, PBEsol and RPBE that flux has a lower activation energy along the interface. They span 0.12 eV, or 9% of the largest."}, "log10_rates": {"about": "The common logarithm of (kT/h) exp(−E/kT), per second, with that activation energy as E. The prefactor is assumed, and entropies and correlation are left out, so it may be off by a few powers of ten.", "at_100_C": {"easiest direction": {"r²SCAN": -5.7, "PBEsol": -4.9, "RPBE": -3.5, "spread": 2.2}, "perfect crystal": {"r²SCAN": 2.2, "PBEsol": 2.2, "RPBE": 3.7, "spread": 1.5}}, "at_400_C": {"easiest direction": {"r²SCAN": 2.8, "PBEsol": 3.3, "RPBE": 4.1, "spread": 1.3}, "perfect crystal": {"r²SCAN": 7.2, "PBEsol": 7.2, "RPBE": 8.1, "spread": 0.9}}}}, "structures": {"of": "N as an interstitial, at the interface, relaxed in r²SCAN", "cell_A": [[6.3013, 6.3013, 0.0], [-6.3013, 6.3013, 0.0], [-0.3913, -0.3913, 23.6406]], "interface_at_z_A": 11.82, "symbols": "Mo Mo Mo Mo Mo Mo Mo Mo Ti N Ti N Ti N Ti N Ti N Ti N Ti N Ti N Ti N Mo Mo Mo Mo Mo Mo Mo Mo Mo Mo Mo Mo Mo Mo Mo Mo Mo Mo Mo Mo Mo Mo Mo Mo Mo Mo Mo Mo Mo Mo Mo Mo Mo Mo Mo Mo Mo Mo Mo Mo Mo Mo Mo Mo Mo Mo Mo Mo Mo Mo Mo Mo Mo Mo Mo Mo Mo Mo Mo Mo Mo Mo Mo Mo Ti N Ti N Ti N Ti N Ti N Ti N Ti N Ti N Ti N Ti N Ti N Ti N Ti N Ti N Ti N Ti N Ti N Ti N Ti N Ti N Ti N Ti N Ti N Ti N Ti N Ti N Ti N Mo Mo N", "lowest_form_A": [[5.86, 5.15, 21.56], [5.78, -4.72, 21.58], [9.35, 1.66, 21.56], [2.71, -1.48, 21.5], [2.71, 1.81, 21.5], [9.28, -1.22, 21.51], [6.01, -1.49, 21.5], [6.02, 1.83, 21.51], [6.43, -4.07, 19.22], [6.33, -6.25, 19.46], [2.11, 0.07, 19.35], [2.19, -2.01, 19.34], [4.27, -2.09, 19.35], [4.25, -4.17, 19.46], [10.57, 0.07, 19.35], [10.54, -2.02, 19.36], [6.41, 4.2, 19.25], [6.34, 2.15, 19.35], [8.4, 2.21, 19.25], [8.48, 0.04, 19.36], [8.42, -2.08, 19.26], [2.19, 2.15, 19.35], [4.27, 2.18, 19.27], [4.27, 0.07, 19.15], [6.38, 0.07, 19.27], [6.35, -2.0, 19.35], [1.26, 0.19, 23.02], [7.54, -2.96, 22.99], [4.39, -2.93, 23.02], [4.39, 0.19, 22.94], [4.39, 3.33, 22.98], [10.68, 0.18, 23.17], [7.52, 0.2, 22.98], [7.53, 3.33, 23.0], [3.22, 2.16, 0.97], [9.5, -1.01, 0.97], [6.36, -0.98, 0.97], [6.35, 2.15, 0.97], [6.36, 5.29, 0.99], [6.37, -4.13, 0.98], [9.49, 2.17, 0.99], [3.21, -0.98, 0.97], [4.78, 3.72, 2.52], [11.08, 0.58, 2.57], [7.93, 0.58, 2.52], [7.93, 3.73, 2.52], [1.64, 0.58, 2.52], [7.94, -2.57, 2.51], [4.78, -2.56, 2.52], [4.78, 0.58, 2.5], [9.5, 2.16, 4.13], [3.21, -0.99, 4.12], [6.36, 5.3, 4.13], [6.36, -4.14, 4.1], [6.36, -0.98, 4.12], [6.35, 2.16, 4.13], [3.22, 2.16, 4.12], [9.51, -1.0, 4.11], [4.78, -2.56, 5.65], [4.78, 0.58, 5.68], [1.64, 0.57, 5.66], [7.94, -2.56, 5.66], [7.94, 0.58, 5.67], [7.93, 3.73, 5.68], [4.78, 3.74, 5.69], [11.08, 0.57, 5.67], [6.36, -0.96, 7.26], [6.36, 2.15, 7.26], [3.24, 2.16, 7.27], [9.5, -0.99, 7.24], [9.48, 2.16, 7.26], [3.21, -1.0, 7.27], [6.36, 5.28, 7.27], [6.36, -4.15, 7.17], [8.04, 0.47, 8.83], [8.04, 3.82, 8.83], [4.66, 3.86, 8.87], [11.24, 0.72, 8.74], [4.92, -2.7, 8.74], [4.7, 0.48, 8.84], [1.52, 0.7, 8.73], [7.8, -2.71, 8.74], [8.95, 2.22, 10.79], [2.31, -0.1, 10.99], [6.4, 4.91, 10.62], [6.36, -4.14, 10.57], [6.31, -0.44, 10.78], [6.29, 2.23, 10.01], [3.6, 2.13, 10.61], [10.5, -0.05, 10.97], [6.35, 2.17, 12.63], [6.35, 0.06, 12.9], [8.42, 0.1, 12.95], [8.46, -2.04, 13.03], [4.32, 4.2, 12.98], [4.24, 2.16, 12.84], [4.3, 0.12, 13.01], [4.26, -2.04, 13.03], [6.37, -2.1, 12.98], [6.37, -4.15, 12.91], [8.41, -4.14, 12.98], [2.16, 0.06, 13.02], [2.1, -2.08, 13.02], [8.47, 2.17, 12.91], [4.32, -4.15, 12.98], [10.57, 0.06, 13.04], [6.36, -6.19, 12.98], [6.36, 4.28, 12.86], [6.36, 0.08, 15.05], [6.36, -2.03, 15.08], [8.46, -2.04, 15.07], [2.17, 2.16, 15.08], [4.28, 2.17, 15.06], [4.26, 0.06, 15.05], [4.27, -2.05, 15.06], [4.25, -4.14, 15.09], [6.36, -4.14, 15.12], [0.06, 0.05, 15.09], [2.15, 0.06, 15.06], [2.16, -2.04, 15.08], [8.44, 2.16, 15.07], [8.46, 0.07, 15.08], [10.56, 0.06, 15.07], [10.56, -2.04, 15.06], [6.36, 4.24, 15.08], [6.36, 2.16, 15.02], [6.34, -2.02, 17.2], [6.36, -4.14, 17.19], [2.18, 2.14, 17.2], [2.14, 0.06, 17.21], [4.25, 0.06, 17.19], [4.26, -2.05, 17.21], [4.25, -4.16, 17.25], [10.56, 0.07, 17.23], [6.34, -6.24, 17.25], [6.36, 4.26, 17.19], [2.18, -2.02, 17.19], [8.46, 2.16, 17.18], [8.49, 0.06, 17.22], [8.46, -2.04, 17.18], [10.56, -2.01, 17.2], [4.26, 2.17, 17.18], [6.35, 2.15, 17.2], [6.37, 0.06, 17.18], [4.15, -1.94, 11.0], [8.58, -1.98, 10.96], [8.4, 0.12, 10.86]], "top_of_the_easiest_route_A": [[5.86, 5.15, 21.56], [5.78, -4.72, 21.58], [9.35, 1.66, 21.56], [2.71, -1.48, 21.5], [2.71, 1.81, 21.5], [9.28, -1.22, 21.51], [6.01, -1.49, 21.5], [6.02, 1.83, 21.51], [6.43, -4.07, 19.22], [6.33, -6.25, 19.46], [2.11, 0.07, 19.35], [2.19, -2.01, 19.34], [4.27, -2.09, 19.35], [4.25, -4.17, 19.46], [10.57, 0.07, 19.35], [10.54, -2.02, 19.36], [6.41, 4.2, 19.25], [6.34, 2.15, 19.35], [8.4, 2.21, 19.25], [8.48, 0.04, 19.36], [8.42, -2.08, 19.26], [2.19, 2.15, 19.35], [4.27, 2.18, 19.27], [4.27, 0.07, 19.15], [6.38, 0.07, 19.27], [6.35, -2.0, 19.35], [1.27, 0.2, 23.01], [7.55, -2.95, 22.98], [4.39, -2.93, 23.01], [4.39, 0.2, 22.93], [4.4, 3.33, 22.98], [10.69, 0.19, 23.16], [7.52, 0.2, 22.97], [7.54, 3.34, 22.98], [3.23, 2.17, 0.96], [9.5, -1.0, 0.96], [6.36, -0.97, 0.95], [6.35, 2.16, 0.96], [6.37, 5.3, 0.98], [6.38, -4.12, 0.97], [9.5, 2.18, 0.97], [3.22, -0.97, 0.96], [4.79, 3.74, 2.5], [11.09, 0.6, 2.55], [7.93, 0.6, 2.49], [7.94, 3.75, 2.51], [1.65, 0.6, 2.5], [7.94, -2.55, 2.49], [4.79, -2.54, 2.5], [4.79, 0.6, 2.48], [9.51, 2.18, 4.1], [3.21, -0.97, 4.1], [6.37, 5.32, 4.11], [6.37, -4.12, 4.08], [6.36, -0.96, 4.08], [6.36, 2.18, 4.1], [3.22, 2.18, 4.1], [9.52, -0.97, 4.08], [4.78, -2.54, 5.63], [4.78, 0.61, 5.64], [1.64, 0.6, 5.64], [7.95, -2.54, 5.61], [7.95, 0.62, 5.62], [7.94, 3.76, 5.67], [4.8, 3.76, 5.66], [11.09, 0.6, 5.64], [6.33, -0.94, 7.18], [6.36, 2.19, 7.21], [3.25, 2.19, 7.24], [9.56, -0.94, 7.16], [9.52, 2.23, 7.22], [3.21, -0.96, 7.25], [6.37, 5.3, 7.26], [6.36, -4.14, 7.16], [8.03, 0.58, 8.68], [8.04, 3.84, 8.84], [4.7, 3.83, 8.84], [11.18, 0.71, 8.73], [4.93, -2.65, 8.72], [4.68, 0.51, 8.8], [1.52, 0.73, 8.73], [7.88, -2.65, 8.63], [9.17, 2.17, 10.6], [2.28, -0.08, 11.0], [6.35, 4.96, 10.6], [6.33, -4.2, 10.52], [6.28, -0.34, 10.85], [6.37, 2.19, 10.01], [3.62, 2.14, 10.65], [10.43, -0.08, 11.02], [6.36, 2.16, 12.61], [6.35, 0.06, 12.92], [8.42, 0.11, 13.04], [8.47, -2.06, 13.13], [4.33, 4.19, 13.05], [4.24, 2.15, 12.87], [4.28, 0.11, 13.04], [4.25, -2.04, 13.03], [6.35, -2.1, 13.01], [6.35, -4.15, 12.9], [8.39, -4.17, 13.02], [2.15, 0.04, 13.03], [2.1, -2.11, 13.01], [8.48, 2.15, 12.85], [4.31, -4.14, 12.97], [10.56, 0.05, 13.05], [6.35, -6.19, 12.98], [6.36, 4.27, 12.85], [6.36, 0.08, 15.05], [6.35, -2.04, 15.1], [8.46, -2.05, 15.1], [2.16, 2.15, 15.1], [4.28, 2.16, 15.07], [4.25, 0.05, 15.07], [4.26, -2.06, 15.06], [4.25, -4.15, 15.09], [6.35, -4.14, 15.14], [0.05, 0.05, 15.1], [2.14, 0.05, 15.07], [2.16, -2.04, 15.07], [8.44, 2.16, 15.09], [8.46, 0.06, 15.1], [10.57, 0.06, 15.09], [10.56, -2.04, 15.1], [6.36, 4.23, 15.09], [6.36, 2.16, 15.04], [6.34, -2.02, 17.21], [6.35, -4.14, 17.2], [2.17, 2.13, 17.21], [2.14, 0.06, 17.22], [4.25, 0.05, 17.19], [4.26, -2.06, 17.21], [4.25, -4.16, 17.26], [10.56, 0.06, 17.24], [6.34, -6.25, 17.26], [6.36, 4.26, 17.19], [2.17, -2.02, 17.19], [8.46, 2.16, 17.19], [8.49, 0.06, 17.21], [8.46, -2.04, 17.2], [10.56, -2.02, 17.21], [4.26, 2.17, 17.19], [6.35, 2.15, 17.21], [6.36, 0.06, 17.19], [4.15, -1.88, 10.99], [8.65, -2.02, 11.15], [1.48, 5.32, 9.79]]}, "run_times": ["search for forms and paths on the learned potential PET-MAD, 16 runs (128 to 147 atoms): 3 to 1,208 s each on 8 vCPUs (AMD EPYC, Intel Xeon).", "search for forms and paths on the learned potential PET-MAD (147 atoms): 5,535 s on 16 vCPUs (Intel Xeon).", "r²SCAN relaxations of forms, paths and saddles in the DFT code, 49 runs (128 to 147 atoms): 258 to 14,163 s each on 8 vCPUs (AMD EPYC, AMD EPYC 9755, Intel Xeon).", "r²SCAN single point, with a search for lower electronic states, in the DFT code, 17 runs (128 to 147 atoms): 36 to 57 s each on one H100.", "PBEsol stresses of the perfect crystal, for its lattice, in the DFT code (1 atoms): 5 s on 16 vCPUs (AMD EPYC).", "PBEsol single point, with a search for lower electronic states, in the DFT code, 8 runs (128 to 147 atoms): 24 to 46 s each on one H100.", "RPBE stresses of the perfect crystal, for its lattice, in the DFT code (1 atoms): 4 s on 16 vCPUs (AMD EPYC).", "RPBE single point, with a search for lower electronic states, in the DFT code, 8 runs (128 to 147 atoms): 18 to 31 s each on one H100.", "r²SCAN single point, with a search for lower electronic states, in the DFT code (146 atoms): 46 s on one H200.", "PBEsol single point, with a search for lower electronic states, in the DFT code (146 atoms): 37 s on one H200.", "RPBE single point, with a search for lower electronic states, in the DFT code (146 atoms): 33 s on one H200.", "r²SCAN single point, with a search for lower electronic states, in the DFT code (128 atoms): 387 s on 16 vCPUs (AMD EPYC).", "PBEsol single point, with a search for lower electronic states, in the DFT code (128 atoms): 217 s on 16 vCPUs (AMD EPYC).", "RPBE single point, with a search for lower electronic states, in the DFT code (128 atoms): 160 s on 16 vCPUs (AMD EPYC)."]}